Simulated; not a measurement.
{"series": "Reactions of HfCpCl3, by its Hf–Cp, at models of a dielectric's sites", "what_changes": "the site", "about": "These values are gathered from the members' own records, and the series may have further members that aren't given here. A pair of members is compared in the methods that have both. The methods disagree on it if two put it in opposite orders, each by more than any stated margin, and it's otherwise too close to tell if one is within that margin. Signs are counted likewise. A percentage is null where the mean size is within the margin. Agreement between methods doesn't show that they're right.", "quantities": [{"quantity": "the reaction's enthalpy at 298 K, in kJ/mol", "methods_and_checks": ["Single points in def2-TZVPD in PySCF, on ωB97X-D3(BJ) structures (or in a few cases ωB97X-V's) that the learned potential OrbMol-v2 proposed, with harmonic thermal terms. Each is one reaction of free molecules in the gas, which was listed by rule, and the pair may react faster in another way. Against measurements on small molecules, ωB97M-V missed three of our five marks. Its reaction enthalpies are off by 7 kJ/mol on average (8%) in 27 cases with no transition metal, which passed, and by 20 (24%) in 14 with one, which missed. Its 16 rates of abstraction are off threefold on average, which passed. Its 12 other rates are off twentyfold, and their changes between like cases by 106%, which missed. The worst are its only two of transition metals: Ti(NMe2)4 with NH3 is ten million times too slow, for no known reason, and Fe(CO)4 with H2, which changes spin, 20,000 times too fast. Its 20 activation energies are off by 7 kJ/mol (42%), which missed. In that order CCSD(T), which lacks that Ti case, is off by 6%, 16%, elevenfold, eightfold and 21%. Four more cases have no calculated rate. Nearly all the rates are of silanes and germanes, and none is of Mo, W, Ru, Rh or Ir, nor of an exchange between centres, a silylation, an addition to an oxo or a transfer of O. The second reactant is a small molecule that stands for one site of a surface, and its other groups only cap the bonds that would go on into the solid. It's free in the gas, so it lacks the solid's stiffness, crowding and neighbouring sites, and a cap that bends round and binds can set a value or a trend. Each molecule is taken as a monomer, though some dimerise, as many of Al's do. No site's model was checked against a measurement on a surface. So a small difference between two sites may be chance."], "members": [{"member": "a carbosilane ring of two Si (a low-k SiOCH, as cyclo[CH2SiH2CH2SiH2]), at its Si–C: HfCpCl3 + cyclo[CH2SiH2CH2SiH2] → Hf(CH2SiH2CH2SiH2(cyclo[CHCHCHCHCH]))Cl3 (Cp is cyclopentadienyl, C5H5)", "note": "In the product the new group has bent back and binds the metal again (Hf–H 2.22 Å, order 0.18), which lowers its enthalpy and entropy. A surface may not allow that, unless it's by a neighbouring group of the site itself.", "ωB97M-V": 72.9, "PW6B95-D3(BJ)": 78.8, "PBE0-D3(BJ)": 66.8, "r²SCAN-D4": 67.8}, {"member": "a chloride (silica, as SiCl(OSiH3)3), at its Si–Cl: HfCpCl3 + SiCl(OSiH3)3 → HfCl4 + Si(OSiH3)3(cyclo[CHCHCHCHCH]) (Cp is cyclopentadienyl, C5H5)", "ωB97M-V": 89.2, "PW6B95-D3(BJ)": 91.4, "PBE0-D3(BJ)": 83.6, "r²SCAN-D4": 78.2}, {"member": "a fluoride (silica, as SiF(OSiH3)3), at its Si–F: HfCpCl3 + SiF(OSiH3)3 → HfCl3F + Si(OSiH3)3(cyclo[CHCHCHCHCH]) (Cp is cyclopentadienyl, C5H5)", "ωB97M-V": 116.4, "PW6B95-D3(BJ)": 124.0, "PBE0-D3(BJ)": 111.8, "r²SCAN-D4": 106.1}, {"member": "a geminal silanol (silica, as Si(OH)2(OSiH3)2), at its H–OSi(OH)(OSiH3)2: HfCpCl3 + Si(OH)2(OSiH3)2 → Hf(OSi(OH)(OSiH3)2)Cl3 + CpH (Cp is cyclopentadienyl, C5H5)", "note": "In the product the new group has bent back and binds the metal again (Hf–O 2.39 Å, order 0.26), which lowers its enthalpy and entropy. A surface may not allow that, unless it's by a neighbouring group of the site itself. Its own record has other doubts.", "ωB97M-V": 2.9, "PW6B95-D3(BJ)": 6.0, "PBE0-D3(BJ)": 7.9, "r²SCAN-D4": -1.5}, {"member": "a hydride (silica, as SiH(OSiH3)3), at its H–Si(OSiH3)3: HfCpCl3 + SiH(OSiH3)3 → Hf(Si(OSiH3)3)Cl3 + CpH (Cp is cyclopentadienyl, C5H5)", "note": "In the product the new group has bent back and binds the metal again (Hf–O 2.22 Å, order 0.39), which lowers its enthalpy and entropy. A surface may not allow that, unless it's by a neighbouring group of the site itself.", "ωB97M-V": 223.2, "PW6B95-D3(BJ)": 221.8, "PBE0-D3(BJ)": 215.6, "r²SCAN-D4": 220.2}, {"member": "a hydride (silica, as SiH(OSiH3)3), at its Si–H: HfCpCl3 + SiH(OSiH3)3 → HfHCl3 + Si(OSiH3)3(cyclo[CHCHCHCHCH]) (Cp is cyclopentadienyl, C5H5)", "ωB97M-V": 178.7, "PW6B95-D3(BJ)": 189.6, "PBE0-D3(BJ)": 178.3, "r²SCAN-D4": 174.7}, {"member": "a hydride on nitride (silicon nitride, as SiH(NH2)3), at its Si–H: HfCpCl3 + SiH(NH2)3 → HfHCl3 + Si(NH2)3(cyclo[CHCHCHCHCH]) (Cp is cyclopentadienyl, C5H5)", "ωB97M-V": 189.3, "PW6B95-D3(BJ)": 200.4, "PBE0-D3(BJ)": 188.5, "r²SCAN-D4": 184.7}, {"member": "a hydroperoxide (silica, as Si(OOH)(OSiH3)3), at its H–OOSi(OSiH3)3: HfCpCl3 + Si(OOH)(OSiH3)3 → Hf(OOSi(OSiH3)3)Cl3 + CpH (Cp is cyclopentadienyl, C5H5)", "note": "In the product the new group has bent back and binds the metal again (Hf–O 2.22 Å, order 0.39; Hf–O 2.40 Å, order 0.22), which lowers its enthalpy and entropy. A surface may not allow that, unless it's by a neighbouring group of the site itself. Its own record has other doubts.", "ωB97M-V": -15.2, "PW6B95-D3(BJ)": -15.9, "PBE0-D3(BJ)": -6.0, "r²SCAN-D4": -18.4}, {"member": "a lone silanol (silica, as Si(OH)(OSiH3)3), at its H–OSi(OSiH3)3: HfCpCl3 + Si(OH)(OSiH3)3 → Hf(OSi(OSiH3)3)Cl3 + CpH (Cp is cyclopentadienyl, C5H5)", "ωB97M-V": 6.8, "PW6B95-D3(BJ)": 5.9, "PBE0-D3(BJ)": 9.0, "r²SCAN-D4": 1.2}, {"member": "a lone silanol (silica, as Si(OH)(OSiH3)3), at its Si–OH: HfCpCl3 + Si(OH)(OSiH3)3 → Hf(OH)Cl3 + Si(OSiH3)3(cyclo[CHCHCHCHCH]) (Cp is cyclopentadienyl, C5H5)", "ωB97M-V": 110.6, "PW6B95-D3(BJ)": 116.5, "PBE0-D3(BJ)": 107.5, "r²SCAN-D4": 104.3}, {"member": "a lone silanol, in its smallest model (silica, as SiH3OH), at its H–OSiH3: HfCpCl3 + SiH3OH → Hf(OSiH3)Cl3 + CpH (Cp is cyclopentadienyl, C5H5)", "ωB97M-V": 6.4, "PW6B95-D3(BJ)": 11.5, "PBE0-D3(BJ)": 9.1, "r²SCAN-D4": -1.9}, {"member": "a methoxy group (silica, as Si(OCH3)(OSiH3)3), at its C–OSi(OSiH3)3: HfCpCl3 + Si(OCH3)(OSiH3)3 → Hf(OSi(OSiH3)3)Cl3 + cyclo[CH(CH3)CHCHCHCH] (Cp is cyclopentadienyl, C5H5)", "ωB97M-V": -45.5, "PW6B95-D3(BJ)": -41.4, "PBE0-D3(BJ)": -43.5, "r²SCAN-D4": -49.6}, {"member": "a methoxy group (silica, as Si(OCH3)(OSiH3)3), at its Si–OCH3: HfCpCl3 + Si(OCH3)(OSiH3)3 → Hf(CH3O)Cl3 + Si(OSiH3)3(cyclo[CHCHCHCHCH]) (Cp is cyclopentadienyl, C5H5)", "ωB97M-V": 101.5, "PW6B95-D3(BJ)": 103.9, "PBE0-D3(BJ)": 95.2, "r²SCAN-D4": 92.2}, {"member": "a methyl (a low-k SiOCH, as Si(CH3)(OSiH3)3), at its Si–CH3: HfCpCl3 + Si(CH3)(OSiH3)3 → Hf(CH3)Cl3 + Si(OSiH3)3(cyclo[CHCHCHCHCH]) (Cp is cyclopentadienyl, C5H5)", "note": "Its own record has doubts.", "ωB97M-V": 182.3, "PW6B95-D3(BJ)": 189.4, "PBE0-D3(BJ)": 178.6, "r²SCAN-D4": 173.1}, {"member": "a pair of neighbouring silanols (silica, as HOSiH2OSiH2OH), at its H–OSiH2OSiH2OH: HfCpCl3 + HOSiH2OSiH2OH → Hf(OSiH2OSiH2OH)Cl3 + CpH (Cp is cyclopentadienyl, C5H5)", "note": "In the product the new group has bent back and binds the metal again (Hf–O 2.34 Å, order 0.30), which lowers its enthalpy and entropy. A surface may not allow that, unless it's by a neighbouring group of the site itself.", "ωB97M-V": -36.6, "PW6B95-D3(BJ)": -28.6, "PBE0-D3(BJ)": -28.2, "r²SCAN-D4": -39.9}, {"member": "a phenolic hydroxyl (an oxidised carbon mask, or a resist, as C6H5OH), at its H–OC6H5: HfCpCl3 + C6H5OH → Hf(OC6H5)Cl3 + CpH (Cp is cyclopentadienyl, C5H5)", "ωB97M-V": 23.3, "PW6B95-D3(BJ)": 27.2, "PBE0-D3(BJ)": 25.0, "r²SCAN-D4": 14.8}, {"member": "a silanol beside a fluoride (silica, as SiF(OH)(OSiH3)2), at its H–OSiF(OSiH3)2: HfCpCl3 + SiF(OH)(OSiH3)2 → Hf(OSiF(OSiH3)2)Cl3 + CpH (Cp is cyclopentadienyl, C5H5)", "ωB97M-V": 9.0, "PW6B95-D3(BJ)": 9.0, "PBE0-D3(BJ)": 11.7, "r²SCAN-D4": 3.7}, {"member": "a silanol beside a methyl (a low-k SiOCH, as Si(OH)(CH3)(OSiH3)2), at its H–OSi(CH3)(OSiH3)2: HfCpCl3 + Si(OH)(CH3)(OSiH3)2 → Hf(OSi(CH3)(OSiH3)2)Cl3 + CpH (Cp is cyclopentadienyl, C5H5)", "ωB97M-V": 3.0, "PW6B95-D3(BJ)": 2.6, "PBE0-D3(BJ)": 5.4, "r²SCAN-D4": -2.7}, {"member": "a silanol on nitride (silicon nitride, as Si(OH)(NH2)3), at its H–OSi(NH2)3: HfCpCl3 + Si(OH)(NH2)3 → Hf(OSi(NH2)3)Cl3 + CpH (Cp is cyclopentadienyl, C5H5)", "note": "In the product the new group has bent back and binds the metal again (Hf–N 2.41 Å, order 0.38), which lowers its enthalpy and entropy. A surface may not allow that, unless it's by a neighbouring group of the site itself.", "ωB97M-V": -26.7, "PW6B95-D3(BJ)": -20.5, "PBE0-D3(BJ)": -23.7, "r²SCAN-D4": -31.9}, {"member": "a silanone, which is an Si=O (silica, as Si(O)(OSiH3)2), at its Si–O: HfCpCl3 + Si(O)(OSiH3)2 → Hf(OSi(OSiH3)2(cyclo[CHCHCHCHCH]))Cl3 (Cp is cyclopentadienyl, C5H5)", "note": "In the product the new group has bent back and binds the metal again (Hf–C 3.05 Å, order 0.17), which lowers its enthalpy and entropy. A surface may not allow that, unless it's by a neighbouring group of the site itself.", "ωB97M-V": -224.9, "PW6B95-D3(BJ)": -219.5, "PBE0-D3(BJ)": -228.3, "r²SCAN-D4": -226.2}, {"member": "a silazane ring of two Si (silicon nitride, as cyclo[NHSiH2NHSiH2]), at its H–cyclo[NSiH2NHSiH2]: HfCpCl3 + cyclo[NHSiH2NHSiH2] → Hf(cyclo[NSiH2NHSiH2])Cl3 + CpH (Cp is cyclopentadienyl, C5H5)", "note": "Its own record has doubts.", "ωB97M-V": 67.2, "PW6B95-D3(BJ)": 70.9, "PBE0-D3(BJ)": 64.8, "r²SCAN-D4": 58.9}, {"member": "a silazane ring of two Si (silicon nitride, as cyclo[NHSiH2NHSiH2]), at its Si–N: HfCpCl3 + cyclo[NHSiH2NHSiH2] → Hf(NHSiH2NHSiH2(cyclo[CHCHCHCHCH]))Cl3 (Cp is cyclopentadienyl, C5H5)", "note": "In the product the new group has bent back and binds the metal again (Hf–N 2.40 Å, order 0.35), which lowers its enthalpy and entropy. A surface may not allow that, unless it's by a neighbouring group of the site itself. Its own record has other doubts.", "ωB97M-V": -22.3, "PW6B95-D3(BJ)": -11.5, "PBE0-D3(BJ)": -26.7, "r²SCAN-D4": -25.4}, {"member": "a siloxane ring of four Si (silica, as cyclo[OSiH2OSiH2OSiH2OSiH2]), at its Si–O: HfCpCl3 + cyclo[OSiH2OSiH2OSiH2OSiH2] → Hf(OSiH2OSiH2OSiH2OSiH2(cyclo[CHCHCHCHCH]))Cl3 (Cp is cyclopentadienyl, C5H5)", "note": "In the product the new group has bent back and binds the metal again (Hf–O 2.38 Å, order 0.25; Hf–O 2.32 Å, order 0.28), which lowers its enthalpy and entropy. A surface may not allow that, unless it's by a neighbouring group of the site itself.", "ωB97M-V": 45.0, "PW6B95-D3(BJ)": 49.9, "PBE0-D3(BJ)": 51.0, "r²SCAN-D4": 51.1}, {"member": "a siloxane ring of three Si (silica, as cyclo[OSiH2OSiH2OSiH2]), at its Si–O: HfCpCl3 + cyclo[OSiH2OSiH2OSiH2] → Hf(OSiH2OSiH2OSiH2(cyclo[CHCHCHCHCH]))Cl3 (Cp is cyclopentadienyl, C5H5)", "note": "In the product the new group has bent back and binds the metal again (Hf–O 2.36 Å, order 0.27), which lowers its enthalpy and entropy. A surface may not allow that, unless it's by a neighbouring group of the site itself.", "ωB97M-V": 51.1, "PW6B95-D3(BJ)": 57.8, "PBE0-D3(BJ)": 49.3, "r²SCAN-D4": 49.0}, {"member": "a siloxane ring of two Si (silica, as cyclo[OSiH2OSiH2]), at its Si–O: HfCpCl3 + cyclo[OSiH2OSiH2] → Hf(OSiH2OSiH2(cyclo[CHCHCHCHCH]))Cl3 (Cp is cyclopentadienyl, C5H5)", "ωB97M-V": -45.9, "PW6B95-D3(BJ)": -39.2, "PBE0-D3(BJ)": -50.2, "r²SCAN-D4": -53.8}, {"member": "an amino group (silicon nitride, as Si(NH2)4), at its H–NHSi(NH2)3: HfCpCl3 + Si(NH2)4 → Hf(NHSi(NH2)3)Cl3 + CpH (Cp is cyclopentadienyl, C5H5)", "note": "The pair has a bound form at -131 kJ/mol in ωB97M-V, far under both the free reactants and the products. Unless only a cap holds that, the molecule may stay on the site instead, or react in another way. In the product the new group has bent back and binds the metal again (Hf–N 2.37 Å, order 0.41), which lowers its enthalpy and entropy. A surface may not allow that, unless it's by a neighbouring group of the site itself.", "ωB97M-V": 13.7, "PW6B95-D3(BJ)": 20.3, "PBE0-D3(BJ)": 14.9, "r²SCAN-D4": 11.8}, {"member": "an amino group (silicon nitride, as Si(NH2)4), at its Si–NH2: HfCpCl3 + Si(NH2)4 → Hf(NH2)Cl3 + Si(NH2)3(cyclo[CHCHCHCHCH]) (Cp is cyclopentadienyl, C5H5)", "ωB97M-V": 144.9, "PW6B95-D3(BJ)": 151.3, "PBE0-D3(BJ)": 139.1, "r²SCAN-D4": 134.0}, {"member": "an amino group on oxide (silicon oxynitride, as Si(NH2)(OSiH3)3), at its H–NHSi(OSiH3)3: HfCpCl3 + Si(NH2)(OSiH3)3 → Hf(NHSi(OSiH3)3)Cl3 + CpH (Cp is cyclopentadienyl, C5H5)", "note": "In the product the new group has bent back and binds the metal again (Hf–O 2.31 Å, order 0.30), which lowers its enthalpy and entropy. A surface may not allow that, unless it's by a neighbouring group of the site itself.", "ωB97M-V": 43.6, "PW6B95-D3(BJ)": 45.7, "PBE0-D3(BJ)": 47.3, "r²SCAN-D4": 44.9}, {"member": "an amino group on oxide (silicon oxynitride, as Si(NH2)(OSiH3)3), at its Si–NH2: HfCpCl3 + Si(NH2)(OSiH3)3 → Hf(NH2)Cl3 + Si(OSiH3)3(cyclo[CHCHCHCHCH]) (Cp is cyclopentadienyl, C5H5)", "ωB97M-V": 134.3, "PW6B95-D3(BJ)": 139.2, "PBE0-D3(BJ)": 129.6, "r²SCAN-D4": 125.0}, {"member": "an imide bridge (silicon nitride, as SiH3NHSiH3), at its H–N(SiH3)2: HfCpCl3 + SiH3NHSiH3 → Hf(N(SiH3)2)Cl3 + CpH (Cp is cyclopentadienyl, C5H5)", "ωB97M-V": 77.3, "PW6B95-D3(BJ)": 78.1, "PBE0-D3(BJ)": 74.7, "r²SCAN-D4": 68.8}, {"member": "boron's hydroxyl (silica, as B(OH)(OSiH3)2), at its H–OB(OSiH3)2: HfCpCl3 + B(OH)(OSiH3)2 → Hf(OB(OSiH3)2)Cl3 + CpH (Cp is cyclopentadienyl, C5H5)", "note": "In the product the new group has bent back and binds the metal again (Hf–O 2.34 Å, order 0.27), which lowers its enthalpy and entropy. A surface may not allow that, unless it's by a neighbouring group of the site itself. Its own record has other doubts.", "ωB97M-V": 18.2, "PW6B95-D3(BJ)": 24.7, "PBE0-D3(BJ)": 24.3, "r²SCAN-D4": 13.3}], "agreement": {"margin": 4.0, "all methods": {"on_each_member's_sign": {"agree": 26, "disagree": 0, "too_close_to_tell": 5}, "on_each_pair's_order": {"agree": 441, "disagree": 1, "too_close_to_tell": 23}}, "PW6B95-D3(BJ) against ωB97M-V": {"on_each_member's_sign": {"agree": 29, "disagree": 0, "too_close_to_tell": 2}, "on_each_pair's_order": {"agree": 450, "disagree": 1, "too_close_to_tell": 14}, "mean_difference": 4.7, "mean_absolute_difference_as_percent_of_the_mean_size": 6.5, "mean_absolute_difference_in_changes_between_members_as_percent_of_their_mean_size": 3.9}, "PBE0-D3(BJ) against ωB97M-V": {"on_each_member's_sign": {"agree": 29, "disagree": 0, "too_close_to_tell": 2}, "on_each_pair's_order": {"agree": 446, "disagree": 0, "too_close_to_tell": 19}, "mean_difference": -0.365, "mean_absolute_difference_as_percent_of_the_mean_size": 5.3, "mean_absolute_difference_in_changes_between_members_as_percent_of_their_mean_size": 5.4}, "r²SCAN-D4 against ωB97M-V": {"on_each_member's_sign": {"agree": 26, "disagree": 0, "too_close_to_tell": 5}, "on_each_pair's_order": {"agree": 448, "disagree": 0, "too_close_to_tell": 17}, "mean_difference": -5.39, "mean_absolute_difference_as_percent_of_the_mean_size": 7.8, "mean_absolute_difference_in_changes_between_members_as_percent_of_their_mean_size": 4.1}}}, {"quantity": "the enthalpy of the fastest path's highest saddle over the free reactants at 298 K, in kJ/mol", "methods_and_checks": ["Single points in def2-TZVPD in PySCF, on ωB97X-D3(BJ) structures (or in a few cases ωB97X-V's) that the learned potential OrbMol-v2 proposed, with harmonic thermal terms. Each is one reaction of free molecules in the gas, which was listed by rule, and the pair may react faster in another way. Against measurements on small molecules, ωB97M-V missed three of our five marks. Its reaction enthalpies are off by 7 kJ/mol on average (8%) in 27 cases with no transition metal, which passed, and by 20 (24%) in 14 with one, which missed. Its 16 rates of abstraction are off threefold on average, which passed. Its 12 other rates are off twentyfold, and their changes between like cases by 106%, which missed. The worst are its only two of transition metals: Ti(NMe2)4 with NH3 is ten million times too slow, for no known reason, and Fe(CO)4 with H2, which changes spin, 20,000 times too fast. Its 20 activation energies are off by 7 kJ/mol (42%), which missed. In that order CCSD(T), which lacks that Ti case, is off by 6%, 16%, elevenfold, eightfold and 21%. Four more cases have no calculated rate. Nearly all the rates are of silanes and germanes, and none is of Mo, W, Ru, Rh or Ir, nor of an exchange between centres, a silylation, an addition to an oxo or a transfer of O. The second reactant is a small molecule that stands for one site of a surface, and its other groups only cap the bonds that would go on into the solid. It's free in the gas, so it lacks the solid's stiffness, crowding and neighbouring sites, and a cap that bends round and binds can set a value or a trend. Each molecule is taken as a monomer, though some dimerise, as many of Al's do. No site's model was checked against a measurement on a surface. So a small difference between two sites may be chance."], "members": [{"member": "a carbosilane ring of two Si (a low-k SiOCH, as cyclo[CH2SiH2CH2SiH2]), at its Si–C: HfCpCl3 + cyclo[CH2SiH2CH2SiH2] → Hf(CH2SiH2CH2SiH2(cyclo[CHCHCHCHCH]))Cl3 (Cp is cyclopentadienyl, C5H5)", "note": "The highest saddle is also held by another of the model's groups (Hf–H 2.15 Å, order 0.23). Unless that is a neighbouring group of the site itself, a surface may not offer it, so the saddle may lie too low.", "ωB97M-V": 201.9, "PW6B95-D3(BJ)": 184.2, "PBE0-D3(BJ)": 183.1, "r²SCAN-D4": 187.3}, {"member": "a chloride (silica, as SiCl(OSiH3)3), at its Si–Cl: HfCpCl3 + SiCl(OSiH3)3 → HfCl4 + Si(OSiH3)3(cyclo[CHCHCHCHCH]) (Cp is cyclopentadienyl, C5H5)", "ωB97M-V": 190.6, "PW6B95-D3(BJ)": 172.8, "PBE0-D3(BJ)": 190.3, "r²SCAN-D4": 196.3}, {"member": "a fluoride (silica, as SiF(OSiH3)3), at its Si–F: HfCpCl3 + SiF(OSiH3)3 → HfCl3F + Si(OSiH3)3(cyclo[CHCHCHCHCH]) (Cp is cyclopentadienyl, C5H5)", "ωB97M-V": 163.2, "PW6B95-D3(BJ)": 162.2, "PBE0-D3(BJ)": 163.5, "r²SCAN-D4": 154.4}, {"member": "a geminal silanol (silica, as Si(OH)2(OSiH3)2), at its H–OSi(OH)(OSiH3)2: HfCpCl3 + Si(OH)2(OSiH3)2 → Hf(OSi(OH)(OSiH3)2)Cl3 + CpH (Cp is cyclopentadienyl, C5H5)", "note": "The highest saddle is also held by another of the model's groups (Hf–O 2.37 Å, order 0.27). Unless that is a neighbouring group of the site itself, a surface may not offer it, so the saddle may lie too low. Its own record has other doubts.", "ωB97M-V": 38.7, "PW6B95-D3(BJ)": 38.8, "PBE0-D3(BJ)": 34.9, "r²SCAN-D4": 24.8}, {"member": "a hydride (silica, as SiH(OSiH3)3), at its H–Si(OSiH3)3: HfCpCl3 + SiH(OSiH3)3 → Hf(Si(OSiH3)3)Cl3 + CpH (Cp is cyclopentadienyl, C5H5)", "note": "The highest saddle is also held by another of the model's groups (Hf–H 2.16 Å, order 0.24). Unless that is a neighbouring group of the site itself, a surface may not offer it, so the saddle may lie too low.", "ωB97M-V": 227.7, "PW6B95-D3(BJ)": 212.8, "PBE0-D3(BJ)": 217.5, "r²SCAN-D4": 228.0}, {"member": "a hydride (silica, as SiH(OSiH3)3), at its Si–H: HfCpCl3 + SiH(OSiH3)3 → HfHCl3 + Si(OSiH3)3(cyclo[CHCHCHCHCH]) (Cp is cyclopentadienyl, C5H5)", "note": "The highest saddle is also held by another of the model's groups (Hf–O 2.28 Å, order 0.32). Unless that is a neighbouring group of the site itself, a surface may not offer it, so the saddle may lie too low.", "ωB97M-V": 129.9, "PW6B95-D3(BJ)": 122.3, "PBE0-D3(BJ)": 121.8, "r²SCAN-D4": 123.7}, {"member": "a hydride on nitride (silicon nitride, as SiH(NH2)3), at its Si–H: HfCpCl3 + SiH(NH2)3 → HfHCl3 + Si(NH2)3(cyclo[CHCHCHCHCH]) (Cp is cyclopentadienyl, C5H5)", "note": "The highest saddle is also held by another of the model's groups (Hf–N 2.27 Å, order 0.54). Unless that is a neighbouring group of the site itself, a surface may not offer it, so the saddle may lie too low.", "ωB97M-V": 130.1, "PW6B95-D3(BJ)": 121.1, "PBE0-D3(BJ)": 114.3, "r²SCAN-D4": 114.2}, {"member": "a hydroperoxide (silica, as Si(OOH)(OSiH3)3), at its H–OOSi(OSiH3)3: HfCpCl3 + Si(OOH)(OSiH3)3 → Hf(OOSi(OSiH3)3)Cl3 + CpH (Cp is cyclopentadienyl, C5H5)", "note": "The highest saddle is also held by another of the model's groups (Hf–O 2.24 Å, order 0.29). Unless that is a neighbouring group of the site itself, a surface may not offer it, so the saddle may lie too low. Its own record has other doubts.", "ωB97M-V": 46.2, "PW6B95-D3(BJ)": 44.3, "PBE0-D3(BJ)": 38.4, "r²SCAN-D4": 23.2}, {"member": "a lone silanol (silica, as Si(OH)(OSiH3)3), at its H–OSi(OSiH3)3: HfCpCl3 + Si(OH)(OSiH3)3 → Hf(OSi(OSiH3)3)Cl3 + CpH (Cp is cyclopentadienyl, C5H5)", "note": "The highest saddle is also held by another of the model's groups (Hf–H 2.35 Å, order 0.18). Unless that is a neighbouring group of the site itself, a surface may not offer it, so the saddle may lie too low.", "ωB97M-V": 46.7, "PW6B95-D3(BJ)": 41.0, "PBE0-D3(BJ)": 39.4, "r²SCAN-D4": 32.1}, {"member": "a lone silanol (silica, as Si(OH)(OSiH3)3), at its Si–OH: HfCpCl3 + Si(OH)(OSiH3)3 → Hf(OH)Cl3 + Si(OSiH3)3(cyclo[CHCHCHCHCH]) (Cp is cyclopentadienyl, C5H5)", "note": "The highest saddle is also held by another of the model's groups (Hf–O 2.28 Å, order 0.33). Unless that is a neighbouring group of the site itself, a surface may not offer it, so the saddle may lie too low.", "ωB97M-V": 104.3, "PW6B95-D3(BJ)": 100.2, "PBE0-D3(BJ)": 103.0, "r²SCAN-D4": 102.8}, {"member": "a lone silanol, in its smallest model (silica, as SiH3OH), at its H–OSiH3: HfCpCl3 + SiH3OH → Hf(OSiH3)Cl3 + CpH (Cp is cyclopentadienyl, C5H5)", "ωB97M-V": 66.8, "PW6B95-D3(BJ)": 70.4, "PBE0-D3(BJ)": 59.0, "r²SCAN-D4": 45.5}, {"member": "a methoxy group (silica, as Si(OCH3)(OSiH3)3), at its C–OSi(OSiH3)3: HfCpCl3 + Si(OCH3)(OSiH3)3 → Hf(OSi(OSiH3)3)Cl3 + cyclo[CH(CH3)CHCHCHCH] (Cp is cyclopentadienyl, C5H5)", "note": "The highest saddle is also held by another of the model's groups (Hf–O 2.29 Å, order 0.33). Unless that is a neighbouring group of the site itself, a surface may not offer it, so the saddle may lie too low.", "ωB97M-V": 230.5, "PW6B95-D3(BJ)": 217.6, "PBE0-D3(BJ)": 232.7, "r²SCAN-D4": 216.9}, {"member": "a methoxy group (silica, as Si(OCH3)(OSiH3)3), at its Si–OCH3: HfCpCl3 + Si(OCH3)(OSiH3)3 → Hf(CH3O)Cl3 + Si(OSiH3)3(cyclo[CHCHCHCHCH]) (Cp is cyclopentadienyl, C5H5)", "note": "The highest saddle is also held by another of the model's groups (Hf–O 2.32 Å, order 0.30). Unless that is a neighbouring group of the site itself, a surface may not offer it, so the saddle may lie too low.", "ωB97M-V": 111.6, "PW6B95-D3(BJ)": 107.3, "PBE0-D3(BJ)": 116.2, "r²SCAN-D4": 113.8}, {"member": "a methyl (a low-k SiOCH, as Si(CH3)(OSiH3)3), at its Si–CH3: HfCpCl3 + Si(CH3)(OSiH3)3 → Hf(CH3)Cl3 + Si(OSiH3)3(cyclo[CHCHCHCHCH]) (Cp is cyclopentadienyl, C5H5)", "note": "The highest saddle is also held by another of the model's groups (Hf–O 2.20 Å, order 0.42). Unless that is a neighbouring group of the site itself, a surface may not offer it, so the saddle may lie too low. Its own record has other doubts.", "ωB97M-V": 223.9, "PW6B95-D3(BJ)": 214.4, "PBE0-D3(BJ)": 220.6, "r²SCAN-D4": 222.1}, {"member": "a pair of neighbouring silanols (silica, as HOSiH2OSiH2OH), at its H–OSiH2OSiH2OH: HfCpCl3 + HOSiH2OSiH2OH → Hf(OSiH2OSiH2OH)Cl3 + CpH (Cp is cyclopentadienyl, C5H5)", "note": "The proton passes straight from the first OH. The highest saddle is also held by another of the model's groups (Hf–O 2.35 Å, order 0.34). Unless that is a neighbouring group of the site itself, a surface may not offer it, so the saddle may lie too low.", "ωB97M-V": 9.9, "PW6B95-D3(BJ)": 14.0, "PBE0-D3(BJ)": 8.7, "r²SCAN-D4": -4.3}, {"member": "a phenolic hydroxyl (an oxidised carbon mask, or a resist, as C6H5OH), at its H–OC6H5: HfCpCl3 + C6H5OH → Hf(OC6H5)Cl3 + CpH (Cp is cyclopentadienyl, C5H5)", "ωB97M-V": 77.4, "PW6B95-D3(BJ)": 84.2, "PBE0-D3(BJ)": 71.3, "r²SCAN-D4": 57.6}, {"member": "a silanol beside a fluoride (silica, as SiF(OH)(OSiH3)2), at its H–OSiF(OSiH3)2: HfCpCl3 + SiF(OH)(OSiH3)2 → Hf(OSiF(OSiH3)2)Cl3 + CpH (Cp is cyclopentadienyl, C5H5)", "note": "The highest saddle is also held by another of the model's groups (Hf–H 2.37 Å, order 0.18). Unless that is a neighbouring group of the site itself, a surface may not offer it, so the saddle may lie too low.", "ωB97M-V": 52.5, "PW6B95-D3(BJ)": 48.8, "PBE0-D3(BJ)": 45.6, "r²SCAN-D4": 36.4}, {"member": "a silanol beside a methyl (a low-k SiOCH, as Si(OH)(CH3)(OSiH3)2), at its H–OSi(CH3)(OSiH3)2: HfCpCl3 + Si(OH)(CH3)(OSiH3)2 → Hf(OSi(CH3)(OSiH3)2)Cl3 + CpH (Cp is cyclopentadienyl, C5H5)", "note": "The highest saddle is also held by another of the model's groups (Hf–H 2.32 Å, order 0.19). Unless that is a neighbouring group of the site itself, a surface may not offer it, so the saddle may lie too low.", "ωB97M-V": 49.0, "PW6B95-D3(BJ)": 45.1, "PBE0-D3(BJ)": 42.2, "r²SCAN-D4": 33.7}, {"member": "a silanol on nitride (silicon nitride, as Si(OH)(NH2)3), at its H–OSi(NH2)3: HfCpCl3 + Si(OH)(NH2)3 → Hf(OSi(NH2)3)Cl3 + CpH (Cp is cyclopentadienyl, C5H5)", "note": "The highest saddle is also held by another of the model's groups (Hf–N 2.40 Å, order 0.44). Unless that is a neighbouring group of the site itself, a surface may not offer it, so the saddle may lie too low.", "ωB97M-V": 15.3, "PW6B95-D3(BJ)": 17.8, "PBE0-D3(BJ)": 9.0, "r²SCAN-D4": -0.2}, {"member": "a silanone, which is an Si=O (silica, as Si(O)(OSiH3)2), at its Si–O: HfCpCl3 + Si(O)(OSiH3)2 → Hf(OSi(OSiH3)2(cyclo[CHCHCHCHCH]))Cl3 (Cp is cyclopentadienyl, C5H5)", "note": "Its path has no saddle, so no barrier was found beyond the reaction's own enthalpy."}, {"member": "a silazane ring of two Si (silicon nitride, as cyclo[NHSiH2NHSiH2]), at its H–cyclo[NSiH2NHSiH2]: HfCpCl3 + cyclo[NHSiH2NHSiH2] → Hf(cyclo[NSiH2NHSiH2])Cl3 + CpH (Cp is cyclopentadienyl, C5H5)", "note": "Its own record has doubts.", "ωB97M-V": 111.7, "PW6B95-D3(BJ)": 111.5, "PBE0-D3(BJ)": 95.5, "r²SCAN-D4": 91.4}, {"member": "a silazane ring of two Si (silicon nitride, as cyclo[NHSiH2NHSiH2]), at its Si–N: HfCpCl3 + cyclo[NHSiH2NHSiH2] → Hf(NHSiH2NHSiH2(cyclo[CHCHCHCHCH]))Cl3 (Cp is cyclopentadienyl, C5H5)", "note": "The highest saddle is also held by another of the model's groups (Hf–H 2.17 Å, order 0.24). Unless that is a neighbouring group of the site itself, a surface may not offer it, so the saddle may lie too low. Its own record has other doubts.", "ωB97M-V": 81.2, "PW6B95-D3(BJ)": 70.8, "PBE0-D3(BJ)": 65.1, "r²SCAN-D4": 68.6}, {"member": "a siloxane ring of four Si (silica, as cyclo[OSiH2OSiH2OSiH2OSiH2]), at its Si–O: HfCpCl3 + cyclo[OSiH2OSiH2OSiH2OSiH2] → Hf(OSiH2OSiH2OSiH2OSiH2(cyclo[CHCHCHCHCH]))Cl3 (Cp is cyclopentadienyl, C5H5)", "note": "The highest saddle is also held by another of the model's groups (Hf–O 2.44 Å, order 0.22). Unless that is a neighbouring group of the site itself, a surface may not offer it, so the saddle may lie too low.", "ωB97M-V": 146.7, "PW6B95-D3(BJ)": 135.9, "PBE0-D3(BJ)": 147.4, "r²SCAN-D4": 147.9}, {"member": "a siloxane ring of three Si (silica, as cyclo[OSiH2OSiH2OSiH2]), at its Si–O: HfCpCl3 + cyclo[OSiH2OSiH2OSiH2] → Hf(OSiH2OSiH2OSiH2(cyclo[CHCHCHCHCH]))Cl3 (Cp is cyclopentadienyl, C5H5)", "note": "The highest saddle is also held by another of the model's groups (Hf–H 2.22 Å, order 0.22). Unless that is a neighbouring group of the site itself, a surface may not offer it, so the saddle may lie too low.", "ωB97M-V": 147.0, "PW6B95-D3(BJ)": 134.9, "PBE0-D3(BJ)": 135.9, "r²SCAN-D4": 136.9}, {"member": "a siloxane ring of two Si (silica, as cyclo[OSiH2OSiH2]), at its Si–O: HfCpCl3 + cyclo[OSiH2OSiH2] → Hf(OSiH2OSiH2(cyclo[CHCHCHCHCH]))Cl3 (Cp is cyclopentadienyl, C5H5)", "ωB97M-V": 66.0, "PW6B95-D3(BJ)": 64.2, "PBE0-D3(BJ)": 59.2, "r²SCAN-D4": 54.7}, {"member": "an amino group (silicon nitride, as Si(NH2)4), at its H–NHSi(NH2)3: HfCpCl3 + Si(NH2)4 → Hf(NHSi(NH2)3)Cl3 + CpH (Cp is cyclopentadienyl, C5H5)", "note": "The highest saddle is also held by another of the model's groups (Hf–N 2.38 Å, order 0.46). Unless that is a neighbouring group of the site itself, a surface may not offer it, so the saddle may lie too low.", "ωB97M-V": 51.5, "PW6B95-D3(BJ)": 51.7, "PBE0-D3(BJ)": 40.5, "r²SCAN-D4": 36.3}, {"member": "an amino group (silicon nitride, as Si(NH2)4), at its Si–NH2: HfCpCl3 + Si(NH2)4 → Hf(NH2)Cl3 + Si(NH2)3(cyclo[CHCHCHCHCH]) (Cp is cyclopentadienyl, C5H5)", "note": "The highest saddle is also held by another of the model's groups (Hf–N 2.34 Å, order 0.48). Unless that is a neighbouring group of the site itself, a surface may not offer it, so the saddle may lie too low.", "ωB97M-V": 84.4, "PW6B95-D3(BJ)": 81.5, "PBE0-D3(BJ)": 77.4, "r²SCAN-D4": 79.6}, {"member": "an amino group on oxide (silicon oxynitride, as Si(NH2)(OSiH3)3), at its H–NHSi(OSiH3)3: HfCpCl3 + Si(NH2)(OSiH3)3 → Hf(NHSi(OSiH3)3)Cl3 + CpH (Cp is cyclopentadienyl, C5H5)", "note": "The highest saddle is also held by another of the model's groups (Hf–O 2.34 Å, order 0.29). Unless that is a neighbouring group of the site itself, a surface may not offer it, so the saddle may lie too low.", "ωB97M-V": 77.4, "PW6B95-D3(BJ)": 73.2, "PBE0-D3(BJ)": 69.7, "r²SCAN-D4": 66.3}, {"member": "an amino group on oxide (silicon oxynitride, as Si(NH2)(OSiH3)3), at its Si–NH2: HfCpCl3 + Si(NH2)(OSiH3)3 → Hf(NH2)Cl3 + Si(OSiH3)3(cyclo[CHCHCHCHCH]) (Cp is cyclopentadienyl, C5H5)", "note": "The highest saddle is also held by another of the model's groups (Hf–O 2.29 Å, order 0.33). Unless that is a neighbouring group of the site itself, a surface may not offer it, so the saddle may lie too low.", "ωB97M-V": 96.8, "PW6B95-D3(BJ)": 90.3, "PBE0-D3(BJ)": 93.0, "r²SCAN-D4": 96.0}, {"member": "an imide bridge (silicon nitride, as SiH3NHSiH3), at its H–N(SiH3)2: HfCpCl3 + SiH3NHSiH3 → Hf(N(SiH3)2)Cl3 + CpH (Cp is cyclopentadienyl, C5H5)", "note": "The highest saddle is also held by another of the model's groups (Hf–H 2.47 Å, order 0.15). Unless that is a neighbouring group of the site itself, a surface may not offer it, so the saddle may lie too low.", "ωB97M-V": 120.1, "PW6B95-D3(BJ)": 114.0, "PBE0-D3(BJ)": 104.3, "r²SCAN-D4": 100.5}, {"member": "boron's hydroxyl (silica, as B(OH)(OSiH3)2), at its H–OB(OSiH3)2: HfCpCl3 + B(OH)(OSiH3)2 → Hf(OB(OSiH3)2)Cl3 + CpH (Cp is cyclopentadienyl, C5H5)", "note": "The highest saddle is also held by another of the model's groups (Hf–O 2.35 Å, order 0.27). Unless that is a neighbouring group of the site itself, a surface may not offer it, so the saddle may lie too low. Its own record has other doubts.", "ωB97M-V": 62.6, "PW6B95-D3(BJ)": 65.5, "PBE0-D3(BJ)": 59.6, "r²SCAN-D4": 47.7}], "agreement": {"margin": 4.0, "all methods": {"on_each_member's_sign": {"agree": 28, "disagree": 1, "too_close_to_tell": 1}, "on_each_pair's_order": {"agree": 400, "disagree": 10, "too_close_to_tell": 25}}, "PW6B95-D3(BJ) against ωB97M-V": {"on_each_member's_sign": {"agree": 30, "disagree": 0}, "on_each_pair's_order": {"agree": 411, "disagree": 0, "too_close_to_tell": 24}, "mean_difference": -4.96, "mean_absolute_difference_as_percent_of_the_mean_size": 6.0, "mean_absolute_difference_in_changes_between_members_as_percent_of_their_mean_size": 10.3}, "PBE0-D3(BJ) against ωB97M-V": {"on_each_member's_sign": {"agree": 30, "disagree": 0}, "on_each_pair's_order": {"agree": 407, "disagree": 3, "too_close_to_tell": 25}, "mean_difference": -6.75, "mean_absolute_difference_as_percent_of_the_mean_size": 6.9, "mean_absolute_difference_in_changes_between_members_as_percent_of_their_mean_size": 9.4}, "r²SCAN-D4 against ωB97M-V": {"on_each_member's_sign": {"agree": 28, "disagree": 1, "too_close_to_tell": 1}, "on_each_pair's_order": {"agree": 408, "disagree": 5, "too_close_to_tell": 22}, "mean_difference": -10.9, "mean_absolute_difference_as_percent_of_the_mean_size": 11.0, "mean_absolute_difference_in_changes_between_members_as_percent_of_their_mean_size": 12.3}}}]}